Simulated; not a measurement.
{"property": "nucleation of a metal on a surface: a small cluster, flat against heaped", "metal": "Pt", "atoms": 4, "substrate": "bare RuO₂(110)", "series": ["Pt clusters on bare RuO₂(110), by the number of atoms", "Clusters of 4 atoms on bare RuO₂(110), by the metal", "Clusters of 4 Pt atoms, by the substrate"], "slab": "The slab was cut from the bulk crystal, with 3 trilayers. The lowest is held at the bulk's places. Its cell has 108 atoms. This slab's lowest state is magnetic in r²SCAN+rVV10, and more weakly so in RPBE, which wasn't checked against a measurement.", "method": "Plane-wave PAW DFT, with a dipole correction, a 3×3 k-mesh and 0.15 eV of Gaussian smearing, from which the energies are extrapolated to none. PBEsol (cutoff 510 eV) chose the structures. r²SCAN+rVV10 (570 eV) and RPBE (510 eV) relaxed those again wherever they give a value, with no wider search. All are on r²SCAN+rVV10's lattice. In the DFT code each final energy had a search for lower electronic states with collinear spins, which doesn't try every magnetic order. There is no spin–orbit, zero-point or thermal term, and no vibrations were calculated. The free atom is in each method's lowest state, which needn't be the real atom's.", "search": "The learned potentials PET-MAD-S v1.6.0 and PET-OMat-S v1.0.0 (with D3) and a third one relaxed 450 random, grown and altered starts, and any that split or came within 4.3 Å of its periodic image was dropped. PBEsol at 450 eV on a 2×2 k-mesh shifted off Γ began to relax 19 of their low structures, and went on with 4, of which 3 had the full settings. A potential also chose some of the relaxations' steps, but every structure here ends on DFT's own forces (at most 0.06 eV/Å, or 0.08 in the other relaxed methods).", "definitions": "A cluster is heaped if an atom sits on top of others, or stands over 1.2 Å above one and clearly further from the slab, so an upright one counts. Any other is called flat, and can be tilted, puckered or even three-dimensional. Either may be a saddle. One under which a bond of the slab has parted counts apart, as reacted. Reactions, alloying and defects weren't searched for. But for their difference, the energies are of the lower of flat and heaped, and a positive binding is a gain.", "known_errors": "This method missed our own marks against measurements. In r²SCAN+rVV10, dimers' binding on metals had a median error of 47% (0.09 eV; always guessing the measured median gives 34%), too strong in 6 of 14, with the right sign in 10 of 11 changes over 0.1 eV. Lone atoms' binding, nearly all on metals, had a median error of 26% (0.53 eV; always guessing the measured median gives 15%), too strong in 21 of 26, with the right sign in 48 of 62 changes over 0.1 eV. Whether the flat cluster of six is the lower gave the observed wetting in 50 of 59 pairs, and wrongly said 'wets' in 9 and 'does not wet' in 0, while guessing that metals alone are wetted gets 50. No nitride, silica or passivated face was among these. A search of twice the effort from another seed, on 25 random pairs of this sort, ended over 0.1 eV lower for 8 of 129 structures and as much higher for 1 (by at most 1.2 eV, or 11% of that one's binding against free atoms). It found 6 forms that the first hadn't, and missed 3. With a denser mesh (and a metal one layer thicker) or a wider sheet, the binding per atom of 12 clusters of four against free atoms moved by at most 0.09 eV (2%). Heaped less flat moved by at most 0.11 eV (10% of its mean size), but for one case whose new search missed the lowest heap, by 2.0 eV.", "doubts": ["Some of these results are doubtful; see the notes after them."], "energies_eV": {"heaped less flat, for the whole cluster (positive if flat is lower)": {"PBEsol": 0.21, "r²SCAN+rVV10": -0.04, "RPBE": -0.25}, "binding per atom, against lone adatoms": {"PBEsol": 1.27, "r²SCAN+rVV10": 1.17, "RPBE": 1.01}, "binding of the last atom, against a lone adatom": {"PBEsol": 2.07, "r²SCAN+rVV10": 1.84, "RPBE": 1.7}, "energy per atom over the bulk metal": {"PBEsol": 1.47, "r²SCAN+rVV10": 1.48, "RPBE": 1.21}, "binding per atom, against free atoms": {"PBEsol": 4.95, "r²SCAN+rVV10": 4.63, "RPBE": 3.61}, "binding against two clusters, of 2 and 2 atoms": {"PBEsol": 1.77, "r²SCAN+rVV10": 2.13, "RPBE": 1.56}}, "agreement_on_the_sign": {"heaped less flat, for the whole cluster (positive if flat is lower)": "the methods disagree", "binding per atom, against lone adatoms": "all 3 methods agree"}, "structures_in_PBEsol": {"surface_cell_ang": [[11.25, 0.0], [-4.16, 10.45]], "flat": {"shape": "planar", "raised_atoms": 0, "distances_between_neighbours_ang": [2.46, 2.46, 2.48, 2.48], "each_atom's_nearest_in_the_slab_ang": ["O 2.04", "O 2.04", "O 2.04", "O 2.04"], "heights_over_the_clean_slab's_highest_atom_but_H_ang": [1.13, 1.13, 1.13, 1.13], "largest_move_of_a_slab_atom_but_H_ang": 0.27, "bader_charge_e": 0.86, "atoms'_Hirshfeld_moments_muB": [0.0, 0.0, 0.0, 0.0], "moment_of_the_cell_muB": 3.2, "work_function_eV": 5.23, "binding_within_the_cluster_lifted_off_and_frozen_eV": 12.09, "binding_of_that_frozen_cluster_to_the_slab_eV": 7.7, "distance_to_its_periodic_image_ang": 7.8, "atoms_from_its_middle_ang": ["Pt -1.72 -0.32 0.00", "Pt 0.34 -1.71 0.00", "Pt -0.34 1.71 0.00", "Pt 1.72 0.32 0.00"], "nearest_slab_atoms_ang": ["O -2.96 -1.58 -1.01", "O -0.37 -3.33 -1.01", "O 0.37 3.33 -1.01", "O 2.96 1.58 -1.01", "Ru -1.27 0.86 -2.37", "Ru 1.27 -0.86 -2.37", "O -0.69 -1.02 -2.55", "O 0.69 1.02 -2.55", "O -1.92 2.74 -2.28", "O 3.26 -0.77 -2.28", "O 1.92 -2.74 -2.28", "O -3.26 0.77 -2.28", "Ru 1.77 2.61 -2.28", "Ru -1.77 -2.61 -2.28"]}, "heaped": {"shape": "three-dimensional", "raised_atoms": 1, "distances_between_neighbours_ang": [2.46, 2.5, 2.52, 2.55, 2.56], "each_atom's_nearest_in_the_slab_ang": ["O 2.01", "O 2.01", "O 1.98", "O 3.73"], "heights_over_the_clean_slab's_highest_atom_but_H_ang": [1.07, 0.91, 1.23, 2.49], "largest_move_of_a_slab_atom_but_H_ang": 0.3, "bader_charge_e": 0.76, "atoms'_Hirshfeld_moments_muB": [0.4, 0.0, 0.4, 0.0], "moment_of_the_cell_muB": 4.6, "work_function_eV": 5.03, "binding_within_the_cluster_lifted_off_and_frozen_eV": 12.18, "binding_of_that_frozen_cluster_to_the_slab_eV": 7.39, "distance_to_its_periodic_image_ang": 7.5, "atoms_from_its_middle_ang": ["Pt 0.87 -1.73 -0.36", "Pt -0.32 1.87 -0.51", "Pt -1.31 -0.47 -0.19", "Pt 0.76 0.33 1.06"], "nearest_slab_atoms_ang": ["O -2.44 -1.65 -1.31", "O 0.23 -3.37 -1.32", "O 0.93 3.29 -1.20", "O -1.37 2.63 -2.47", "Ru -0.76 0.69 -2.69", "Ru 1.80 -1.01 -2.69", "O -0.17 -1.15 -2.85", "O 1.22 0.83 -2.64", "O 2.46 -2.88 -2.65", "O -2.75 0.65 -2.66", "Ru -0.22 4.26 -2.52", "Ru -1.24 -2.73 -2.57", "Ru 2.26 2.49 -2.52"]}}, "lone_adatom": {"binding_against_the_free_atom_eV": {"PBEsol": 3.68, "r²SCAN+rVV10": 3.46, "RPBE": 2.61}, "in_PBEsol": {"each_atom's_nearest_in_the_slab_ang": ["O 1.92"], "heights_over_the_clean_slab's_highest_atom_but_H_ang": [1.06], "largest_move_of_a_slab_atom_but_H_ang": 0.33, "bader_charge_e": 0.17, "atoms'_Hirshfeld_moments_muB": [0.0], "moment_of_the_cell_muB": 5.0, "work_function_eV": 5.25}}, "free_atom's_unpaired_electrons": {"PBEsol": 2.0, "r²SCAN+rVV10": 2.0, "RPBE": 2.0}, "bulk_metal_cohesive_energy_eV": {"PBEsol": 6.41, "r²SCAN+rVV10": 6.11, "RPBE": 4.83}, "clean_slab_in_PBEsol": {"work_function_eV": 5.39}, "other_runs": "Those of the lone adatom, the clean slab and the other references are in this pair's record of two atoms, and each smaller cluster's in its own.", "notes_on_the_results": {"doubts": ["The program questioned the state or energy of the free atom in PBEsol (fractionally_occupied_shell).", "The clean slab is magnetic in PBEsol, r²SCAN+rVV10 and RPBE, which may be an artefact, and the energies there include whatever of that magnetism the metal quenches."]}, "run_times": ["relaxations with a learned potential, and not DFT, 5 runs (112 atoms): 1 to 24 s each on one shared H100.", "search for a cluster's structures on the learned potential PET-MAD-S v1.6.0 (112 atoms): 934 s on 8 vCPUs (AMD EPYC).", "search for a cluster's structures on the learned potential PET-OMat-S v1.0.0 (112 atoms): 692 s on 8 vCPUs (AMD EPYC).", "PBEsol points of a first look at a cluster, in the DFT code, 8 runs (112 atoms): 108 to 613 s each on 16 vCPUs (AMD EPYC, AMD EPYC 9755, Intel Xeon, Intel Xeon 6975P-C).", "PBEsol points of a first look at a cluster (first steps chosen on PET-OMat-S v1.0.0, corrected to them), in the DFT code, 5 runs (112 atoms): 165 to 648 s each on 16 vCPUs (AMD EPYC, AMD EPYC 9755, Intel Xeon, Intel Xeon 6975P-C).", "PBEsol points of a first look at a cluster (first steps chosen on PET-MAD-S v1.6.0, corrected to them), in the DFT code, 6 runs (112 atoms): 154 to 576 s each on 16 vCPUs (AMD EPYC, AMD EPYC 9755, Intel Xeon, Intel Xeon 6975P-C).", "PBEsol points that relax a cluster (first steps chosen on PET-OMat-S v1.0.0, corrected to them), in the DFT code (112 atoms): 657 s on 16 vCPUs (Intel Xeon).", "PBEsol points that relax a cluster, in the DFT code (112 atoms): 596 s on 16 vCPUs (Intel Xeon).", "PBEsol points that relax a cluster (first steps chosen on PET-MAD-S v1.6.0, corrected to them), in the DFT code (112 atoms): 1,761 s on 16 vCPUs (Intel Xeon).", "PBEsol points that relax a cluster, with the search for lower states (first steps chosen on PET-MAD-S v1.6.0, corrected to them), in the DFT code, 2 runs (112 atoms): 566 to 683 s each on 32 vCPUs (AMD EPYC, Intel Xeon).", "PBEsol points that relax a cluster, with the search for lower states (first steps chosen on PET-OMat-S v1.0.0, corrected to them), in the DFT code (112 atoms): 1,772 s on 32 vCPUs (Intel Xeon).", "r²SCAN+rVV10 points that relax a cluster, with the search for lower states (first steps chosen on PET-MAD-S v1.6.0, corrected to them), in the DFT code (112 atoms): 1,421 s on 32 vCPUs (Intel Xeon).", "RPBE points that relax a cluster, with the search for lower states (first steps chosen on PET-MAD-S v1.6.0, corrected to them), in the DFT code (112 atoms): 710 s on 32 vCPUs (Intel Xeon).", "PBEsol single points of a cluster lifted off its slab, with the search for lower states, in the DFT code, 2 runs (4 atoms): 64 to 103 s each on 8 vCPUs (AMD EPYC 9755).", "r²SCAN+rVV10 points that relax a cluster, with the search for lower states (first steps chosen on PET-OMat-S v1.0.0, corrected to them), in the DFT code (112 atoms): 979 s on 32 vCPUs (AMD EPYC).", "RPBE points that relax a cluster, with the search for lower states (first steps chosen on PET-OMat-S v1.0.0, corrected to them), in the DFT code (112 atoms): 2,555 s on 32 vCPUs (Intel Xeon)."]}